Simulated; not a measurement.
{"title": "Diffusion of Ir through Nb₄N₃, as an interstitial", "series": ["Guests in Nb₄N₃, between the sites", "Ir in conducting nitrides, between the sites"], "method": "Plane-wave PAW DFT in our DFT code, in a neutral periodic cell of the ideal crystal, of fixed size, at 0 K, with no zero-point energy or spin–orbit coupling. The learned potentials PET-MAD-S 1.6 and PET-OMat-S 1.0 proposed starting structures, and give none of the values. r²SCAN relaxed them with quicker settings: a 2×2×2 k-mesh, a smearing of 0.2 eV, coarser grids, larger cores for a host's late metals, and plane waves that fade out around 390 eV. r²SCAN's energies are single points at those structures, on a 6×6×6 mesh (interpolated from a coarser one) with that cutoff at 570 eV and a search for lower electronic and magnetic states, and are extrapolated from a smearing of 0.1 eV to none. PBEsol, RPBE and optB86b-vdW gave single points on the coarse mesh, with spin only where r²SCAN has moments and with those structures stretched to each one's own lattice, and take r²SCAN's correction for the mesh.", "search": "As the barrier was high, each potential first led a narrow search of its own. Since a low form had been set aside, a wider search let a displaced atom go about 6.1 Å from the guest, in place of 4.7. That one is kept, and with the quicker settings its highest saddle lay 1.13 eV lower in r²SCAN. In it the potential found 30 forms and tried 149 paths between them. Over all the searches, r²SCAN made 69 relaxations, screened the saddles that could matter by single points, and made 52 climbing-image elastic bands, from bent starts. No saddle's vibrations were calculated. The search lets the guest push out a host atom that stays near, but adds no other defect to the ideal crystal. This is diffusion through the perfect lattice, while in a real film grain boundaries are often much faster.", "definitions": "The migration barrier is the highest saddle of the lowest path found on which the guest can travel without end, over the defect's lowest form. The highest saddle over the guest's own element is the solution energy plus the barrier. The guest comes from face-centred cubic Ir. A relaxation volume is by how much the defect would swell the crystal at a fixed shape (which the bulk modulus also assumes), and directions are on the conventional cell's three axes.", "known_errors": "Interstitials' barriers in compounds haven't been checked against measurements. In tests, a final mesh 1.6 times as dense moved 9 barriers by 0.01 eV on average (0.4% of their size, and 0.03 eV at most), and 21 vacancies' formation energies by 0.03 eV on average (1.4% of their size, and 0.13 eV at most). Cells of twice the size moved 14 barriers by 0.09 eV on average (3.0% of their size, and 0.39 eV at most), and 12 vacancies' formation energies by 0.07 eV on average (2.3% of their size, and 0.29 eV at most). VASP in our DFT code's place moved 7 barriers by 0.01 eV on average (0.3% of their size, and 0.02 eV at most), and 4 vacancies' formation energies by 0.01 eV on average (0.3% of their size, and 0.02 eV at most). The search can miss a lower path or form. Of 53 routes that a test searched again, twice as hard and with other potentials, 4 ended with a saddle or a resting form over 0.1 eV lower, and 2 with one that much higher, by up to 23% of the barrier. ", "host": {"name": "Nb₄N₃", "structure": "Nb₄N₃ type, which is rock salt with ordered vacancies on a quarter of the nitrogen sites", "space_group": "I4/mmm (139)", "r²SCAN lattice constants, Å": [4.396, 4.396, 8.615], "r²SCAN bulk modulus, GPa": 299, "supercell": "112 sites, at least 12.31 Å from their images", "formation energy, eV per atom": {"r²SCAN": -1.13, "PBEsol": -1.17, "RPBE": -0.84, "optB86b-vdW": -1.16}, "r²SCAN mean Bader charges, e": {"Nb": 1.36, "N": -1.82}, "r²SCAN chemical potentials, in eV from the pure elements'": {"Nb-rich (where N vacancies cost nothing)": {"Nb": -0.1, "N": -2.51}, "N-rich (where Nb vacancies cost nothing)": {"Nb": -1.73, "N": -0.34}}}, "values": {"migration barrier, eV": {"r²SCAN": 3.42, "PBEsol": 3.36, "RPBE": 3.03, "optB86b-vdW": 3.34}, "solution energy, eV": {"r²SCAN": 4.57, "PBEsol": 4.7, "RPBE": 4.46, "optB86b-vdW": 4.47}, "highest saddle over the guest's own element, eV": {"r²SCAN": 7.99, "PBEsol": 8.06, "RPBE": 7.49, "optB86b-vdW": 7.81}, "directions": "That barrier is for travel within the (0 0 1) plane or any equivalent.", "migration barrier in all three dimensions (an upper bound), eV": {"r²SCAN": 4.05, "PBEsol": 4.25, "RPBE": 3.82, "optB86b-vdW": 4.13}, "agreement": "r²SCAN, PBEsol, RPBE and optB86b-vdW put the migration barrier from 3.03 to 3.42 eV, a spread of 11% of r²SCAN's value."}, "rates": {"about": "Each is log₁₀ of a rate in s⁻¹, as ν exp(−E/kT) with that functional's energy. ν is 11 THz, the frequency in a sine-shaped well of the limiting hop's r²SCAN height, length and mass. That leaves out the entropy and the number of equivalent hops, which can add two or more decades, and an error of 0.1 eV is 0.75 decades at 400 °C.", "one interstitial's passages over the highest saddle": {"100 °C": {"r²SCAN": -33.1, "PBEsol": -32.3, "RPBE": -27.9, "optB86b-vdW": -32.1}, "400 °C": {"r²SCAN": -12.5, "PBEsol": -12.1, "RPBE": -9.7, "optB86b-vdW": -12.0}, "800 °C": {"r²SCAN": -3.0, "PBEsol": -2.7, "RPBE": -1.2, "optB86b-vdW": -2.6}}}, "the lowest form, in r²SCAN": {"form": "The guest lies off the sites, 2.08 Å from the nearest.", "guest's nearest atoms' distances, Å": {"Nb": [2.34, 2.34, 2.47, 2.47, 2.47, 2.47]}, "guest's Bader charge, e": -1.41, "guest's Bader volume, Å³": 18.1, "guest's moment, μB": 0.0, "relaxation volume, Å³": 17.5, "atoms around the guest (x y z from it, Å)": "Nb 0.00 -0.01 -2.34; Nb 0.00 0.01 2.34; Nb 2.47 0.00 0.00; Nb 0.00 -2.47 0.00; Nb 0.00 2.47 0.00; Nb -2.47 0.00 0.00; N 0.00 2.22 -2.17; N 2.22 0.00 -2.17; N 2.22 0.00 2.17; N -2.23 0.00 2.17; N 0.00 2.23 2.17; N 0.00 -2.22 2.17; N -2.23 0.00 -2.17; N 0.00 -2.23 -2.17; N 2.22 2.22 0.00; N -2.22 2.22 0.00; N 2.22 -2.22 0.00; N -2.22 -2.22 0.00"}, "the highest saddle, in r²SCAN": {"on a hop in which": "an atom of N moves 3.07 Å", "that atom's nearest atoms' distances, Å": {"Nb": [1.89, 1.9, 2.19]}, "guest's nearest atoms' distances, Å": {"Nb": [2.33, 2.42, 2.43, 2.47, 2.5, 2.54], "N": [3.0]}, "guest's Bader charge, e": -1.5, "guest's Bader volume, Å³": 19.0, "guest's moment, μB": 0.0, "relaxation volume, Å³": 24.1, "atoms around the guest (x y z from it, Å)": "Nb -0.23 0.07 2.32; Nb 2.41 0.04 -0.22; Nb -0.11 0.04 -2.43; Nb -0.16 -2.46 -0.19; Nb -0.15 2.49 -0.13; Nb -2.53 0.01 -0.15; N -0.13 -2.18 2.05; N 2.09 -2.22 -0.28; N -0.15 2.27 2.06; N 2.09 2.24 -0.14; N -2.35 0.03 2.05; N 2.10 0.03 -2.32; N -0.14 -2.19 -2.32; N -0.12 2.25 -2.28; N -2.34 -2.20 -0.12; N -2.33 2.23 -0.11; N -2.32 0.03 -2.28"}, "path": {"about": "Energies here are r²SCAN's with the quicker settings, over form A, which is the lowest with the final ones. These hops can be repeated without end, and each round advances the guest by 4.4 Å along [1 0 0] on average.", "forms": {"A": {"energy, eV": 0.0, "form": "The guest lies off the sites, 2.08 Å from the nearest."}, "B": {"energy, eV": 0.98, "form": "The guest lies off the sites, 1.98 Å from the nearest. Empty or shared site: N (2.9 Å from the guest). An atom of N (5.2 Å from the guest) lies off the sites, 2.15 Å from an atom of Nb."}, "C": {"energy, eV": 1.2, "form": "The guest is on a site of N, 0.05 Å from its centre. An atom of N (3.1 Å from the guest) lies off the sites, 2.15 Å from an atom of Nb."}}, "hops": [{"from": "A", "to": "B", "in which": "an atom of N moves 3.07 Å", "top, eV": 3.49}, {"from": "B", "to": "C", "in which": "the guest moves 2.89 Å", "top, eV": 2.68}, {"from": "C", "to": "B", "in which": "the guest moves 2.89 Å", "top, eV": 2.68}, {"from": "B", "to": "A", "in which": "an atom of N moves 3.07 Å", "top, eV": 3.49}]}, "run_times": ["r²SCAN relaxation of the perfect supercell, in our DFT code (112 atoms): 61 s on 16 vCPUs (AMD EPYC).", "r²SCAN single points at the full cutoff, on the fine mesh with a search for lower electronic states, and on the coarse mesh, in our DFT code, 5 runs (112 to 113 atoms): 46 to 52 s each on one H100.", "single points in PBEsol, RPBE, optB86b-vdW, in our DFT code, 2 runs (112 to 113 atoms): 11 to 30 s each on one H100.", "relaxations of a reference crystal or molecule in each functional, in our DFT code, 8 runs (1 to 7 atoms): 7 to 184 s each on 8 vCPUs (AMD EPYC, AMD EPYC 9755).", "a search for forms and paths with the learned potential PET-OMat-S 1.0, which only proposes structures, 2 runs (113 atoms): 1,216 to 2,703 s each on 8 vCPUs (AMD EPYC).", "a stretch of the search for the lowest path, which is many r²SCAN relaxations and elastic bands, in our DFT code, 3 runs (113 atoms): 481 to 691 s each on one H100.", "a search for forms and paths with the learned potential PET-MAD-S 1.6, which only proposes structures (113 atoms): 3,254 s on 8 vCPUs (AMD EPYC)."]}